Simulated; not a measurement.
{"formula": "MgZn3(CO3)4", "space_group": "R-3", "property": "infrared spectrum", "method": {"name": "r²SCAN, from the harmonic vibrations at Γ and the Born charges", "program": "dft", "known_error": "In our tests of r²SCAN on 200 measured infrared and Raman lines of 41 crystals, half of the frequencies were within 1.6% and nine in ten within 7%, soft ones worst, but no intensity was compared with a measurement."}, "notes": ["By symmetry, the optical modes are 9Ag + 9Eg, seen in Raman spectra alone; and 10Au + 10Eu, seen in infrared spectra alone.", "Only a few kinds of bond are examined in naming a mode's motion, so it may also stretch others.", "The lines are at their harmonic, transverse frequencies. Stability away from Γ wasn't calculated. Intensities are areas, averaged over directions and for a mole of the formula as it's written. A relative one has the largest as 100, and is null where symmetry forbids the line. Brackets give the direction of the field that is absorbed. Only the main shares of the kinetic energy are given.", "The remaining notes are on the crystal's structure and ground state.", "The gap in r²SCAN is typically 20 to 30% too narrow, by our tests."], "values": {"infrared_active_lines": 20, "strongest_line_cm-1": 1411, "its_intensity_km_per_mol": 7448, "total_intensity_km_per_mol": 15375, "highest_polar_longitudinal_frequency_cm-1": 1584, "lines": [{"frequency_cm-1": 107, "symmetry": "Eg", "relative_intensity": null, "raman_active": true, "kinetic_energy": "Zn 64%, O 29%"}, {"frequency_cm-1": 111, "symmetry": "Eu (⊥ c)", "relative_intensity": 0, "raman_active": false, "kinetic_energy": "O 43%, Zn 38%"}, {"frequency_cm-1": 163, "symmetry": "Au (∥ c)", "relative_intensity": 5, "raman_active": false, "kinetic_energy": "O 47%, Zn 46%"}, {"frequency_cm-1": 169, "symmetry": "Ag", "relative_intensity": null, "raman_active": true, "kinetic_energy": "Zn 78%, O 18%"}, {"frequency_cm-1": 175, "symmetry": "Eu (⊥ c)", "relative_intensity": 3, "raman_active": false, "kinetic_energy": "Zn 69%, O 23%"}, {"frequency_cm-1": 193, "symmetry": "Au (∥ c)", "relative_intensity": 0, "raman_active": false, "kinetic_energy": "Zn 69%, O 21%"}, {"frequency_cm-1": 199, "symmetry": "Eu (⊥ c)", "relative_intensity": 10, "raman_active": false, "kinetic_energy": "O 59%, Zn 35%"}, {"frequency_cm-1": 202, "symmetry": "Eg", "relative_intensity": null, "raman_active": true, "kinetic_energy": "O 78%, C 16%", "motion": "shifts CO₃ groups"}, {"frequency_cm-1": 213, "symmetry": "Eg", "relative_intensity": null, "raman_active": true, "kinetic_energy": "O 64%, Zn 26%", "motion": "shifts CO₃ groups"}, {"frequency_cm-1": 254, "symmetry": "Au (∥ c)", "relative_intensity": 0, "raman_active": false, "kinetic_energy": "O 54%, Zn 25%"}, {"frequency_cm-1": 256, "symmetry": "Eu (⊥ c)", "relative_intensity": 1, "raman_active": false, "kinetic_energy": "O 75%, Mg 18%", "motion": "turns CO₃ groups"}, {"frequency_cm-1": 271, "symmetry": "Ag", "relative_intensity": null, "raman_active": true, "kinetic_energy": "O 83%"}, {"frequency_cm-1": 292, "symmetry": "Eu (⊥ c)", "relative_intensity": 6, "raman_active": false, "kinetic_energy": "O 87%", "motion": "turns CO₃ groups"}, {"frequency_cm-1": 299, "symmetry": "Eg", "relative_intensity": null, "raman_active": true, "kinetic_energy": "O 94%", "motion": "turns CO₃ groups"}, {"frequency_cm-1": 304, "symmetry": "Au (∥ c)", "relative_intensity": 0, "raman_active": false, "kinetic_energy": "O 68%, Mg 24%", "motion": "turns CO₃ groups"}, {"frequency_cm-1": 306, "symmetry": "Ag", "relative_intensity": null, "raman_active": true, "kinetic_energy": "O 91%"}, {"frequency_cm-1": 318, "symmetry": "Eg", "relative_intensity": null, "raman_active": true, "kinetic_energy": "O 98%", "motion": "turns CO₃ groups"}, {"frequency_cm-1": 349, "symmetry": "Au (∥ c)", "relative_intensity": 3, "raman_active": false, "kinetic_energy": "O 79%", "motion": "turns CO₃ groups"}, {"frequency_cm-1": 356, "symmetry": "Eu (⊥ c)", "relative_intensity": 11, "raman_active": false, "kinetic_energy": "Mg 61%, O 36%", "motion": "stretches Mg–O"}, {"frequency_cm-1": 378, "symmetry": "Ag", "relative_intensity": null, "raman_active": true, "kinetic_energy": "O 75%", "motion": "stretches Zn–O"}, {"frequency_cm-1": 400, "symmetry": "Ag", "relative_intensity": null, "raman_active": true, "kinetic_energy": "O 82%, C 16%", "motion": "stretches Zn–O"}, {"frequency_cm-1": 429, "symmetry": "Au (∥ c)", "relative_intensity": 1, "raman_active": false, "kinetic_energy": "Mg 43%, O 41%", "motion": "stretches Mg–O"}, {"frequency_cm-1": 727, "symmetry": "Eg", "relative_intensity": null, "raman_active": true, "kinetic_energy": "O 93%", "motion": "bends CO₃ groups"}, {"frequency_cm-1": 733, "symmetry": "Eu (⊥ c)", "relative_intensity": 0, "raman_active": false, "kinetic_energy": "O 92%", "motion": "bends CO₃ groups"}, {"frequency_cm-1": 735, "symmetry": "Eg", "relative_intensity": null, "raman_active": true, "kinetic_energy": "O 93%", "motion": "bends CO₃ groups"}, {"frequency_cm-1": 740, "symmetry": "Eu (⊥ c)", "relative_intensity": 2, "raman_active": false, "kinetic_energy": "O 92%", "motion": "bends CO₃ groups"}, {"frequency_cm-1": 851, "symmetry": "Au (∥ c)", "relative_intensity": 4, "raman_active": false, "kinetic_energy": "C 78%, O 22%", "motion": "bends CO₃ groups"}, {"frequency_cm-1": 859, "symmetry": "Ag", "relative_intensity": null, "raman_active": true, "kinetic_energy": "C 75%, O 25%", "motion": "bends CO₃ groups"}, {"frequency_cm-1": 870, "symmetry": "Ag", "relative_intensity": null, "raman_active": true, "kinetic_energy": "C 74%, O 26%", "motion": "bends CO₃ groups"}, {"frequency_cm-1": 870, "symmetry": "Au (∥ c)", "relative_intensity": 0, "raman_active": false, "kinetic_energy": "C 73%, O 26%", "motion": "bends CO₃ groups"}, {"frequency_cm-1": 1098, "symmetry": "Au (∥ c)", "relative_intensity": 0, "raman_active": false, "kinetic_energy": "O 100%", "motion": "stretches C–O symmetrically"}, {"frequency_cm-1": 1098, "symmetry": "Ag", "relative_intensity": null, "raman_active": true, "kinetic_energy": "O 100%", "motion": "stretches C–O symmetrically"}, {"frequency_cm-1": 1101, "symmetry": "Ag", "relative_intensity": null, "raman_active": true, "kinetic_energy": "O 100%", "motion": "stretches C–O symmetrically"}, {"frequency_cm-1": 1103, "symmetry": "Au (∥ c)", "relative_intensity": 0, "raman_active": false, "kinetic_energy": "O 100%", "motion": "stretches C–O symmetrically"}, {"frequency_cm-1": 1411, "symmetry": "Eu (⊥ c)", "relative_intensity": 100, "raman_active": false, "kinetic_energy": "C 74%, O 26%", "motion": "stretches C–O antisymmetrically"}, {"frequency_cm-1": 1415, "symmetry": "Eg", "relative_intensity": null, "raman_active": true, "kinetic_energy": "C 75%, O 25%", "motion": "stretches C–O antisymmetrically"}, {"frequency_cm-1": 1427, "symmetry": "Eu (⊥ c)", "relative_intensity": 59, "raman_active": false, "kinetic_energy": "C 74%, O 26%", "motion": "stretches C–O antisymmetrically"}, {"frequency_cm-1": 1436, "symmetry": "Eg", "relative_intensity": null, "raman_active": true, "kinetic_energy": "C 75%, O 25%", "motion": "stretches C–O antisymmetrically"}]}, "structure": {"cell": {"a": 4.647, "c": 29.899}, "sites": [["Mg", "3a", 0, 0, 0], ["Zn", "3b", 0, 0, 0.5], ["Zn", "6c", 0, 0, 0.2502], ["C", "6c", 0, 0, 0.125], ["C", "6c", 0, 0, 0.375], ["O", "18f", 0.0003, 0.2767, 0.875], ["O", "18f", 0.0041, 0.7256, 0.6251]], "relaxed_in": "r²SCAN", "starting_structure": "a guess, made by putting other elements into another crystal's structure, and relaxing or resizing it with learned potentials"}, "ground_state": {"method": "r²SCAN", "program": "dft", "energy_above_hull_meV_per_atom": 0, "magnetic_order": "none"}, "notes_on_the_results": {"notes": ["The Born charges, as means over directions and each element's atoms, are 2.31 for Mg, 2.47 for Zn, 2.33 for C and −1.59 for O. A line's dipole needn't follow from the mean Born charges, since their principal values run from 0.36 to 3.35 for C and from −2.68 to −0.77 for O."]}, "run_times": {"this_property": ["r²SCAN DFPT Γ-point phonons, permittivity and Born charges with their ground state (20 atoms, 50 k-points, further k-points of its own for the field's response): 26 s on 16 vCPUs (AMD EPYC)."]}}